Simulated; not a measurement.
{"formula": "Y2HfSe5", "space_group": "Pnma", "property": "orbital make-up of the electronic states", "method": {"name": "r²SCAN, with Löwdin's projections of the states", "program": "our DFT code", "known_error": "In our tests on 61 crystals, our DFT code and VASP agreed within 0.05 eV on a centre and 1 point on a share nine times in ten, but another choice of orbitals often changes a share by 10 to 60% of itself, and typically moves a centre by 0.1 eV, or by 0.3 for an early metal's d and 0.7 for a metal's p."}, "notes": ["Our DFT code projects the states on free atoms' orbitals, made orthogonal by Löwdin's method, and our own script averages over energy, so counts and shares are approximate.", "A shell's centre is the mean energy of the middle 80% of its filled states, over all its element's atoms, and its marks are the means around their 10% and 90% points. Its count includes its share of the bonds, so a formally empty shell has one too.", "Energies are from the valence-band top, and states are counted down to −17 eV. A shell may have gaps between its marks, so its centre is a mean and needn't be a level. Weight in a distant band can pull a mark far out, and the centre too.", "The shares of the highest filled and the lowest empty state are means over any states that are degenerate with them. Those within 0.3 eV can differ, since a flatter band nearby can outweigh that state.", "The rest of the states lies in shells that aren't named, such as most elements' outer s, or in no orbital, as between the atoms. Most metals' empty p shells aren't projected on, so their neighbours' counts and shares take in part of that weight.", "The d shell of Y is wide enough to take in part of the neighbours' states, so its weight in the filled states can be too high.", "These states are calculated without spin–orbit coupling, which would split Hf 5d and Se 4p.", "The remaining notes are on the crystal's structure and ground state.", "The gap in r²SCAN is typically 20 to 30% too narrow, by our tests.", "With spin–orbit coupling a gap in r²SCAN is usually too narrow, so it needn't be nearer the real one than the gap without."], "caution": "The crystal's structure or ground state is in some doubt; see the notes after the results.", "structure": {"cell": {"a": 12.139, "b": 8.064, "c": 7.615}, "sites": [["Y", "8d", 0.1798, 0.0042, 0.0203], ["Hf", "4c", 0.4955, 0.25, 0.0767], ["Se", "4c", 0.2071, 0.25, 0.3097], ["Se", "4c", 0.3211, 0.25, 0.8304], ["Se", "4c", 0.4965, 0.25, 0.4474], ["Se", "8d", 0.0945, 0.0363, 0.66]], "relaxed_in": "r²SCAN", "starting_structure": "a guess, made by putting other elements into another crystal's structure, and relaxing or resizing it with learned potentials"}, "values": {"filled_shells": {"Y 4d": {"electrons_per_atom": 1.8, "centre_eV": null, "lower_mark_eV": null, "upper_mark_eV": -1.1}, "Hf 5d": {"electrons_per_atom": 2.6, "centre_eV": null, "lower_mark_eV": null, "upper_mark_eV": -1.0}, "Se 4p": {"electrons_per_atom": 4.6, "centre_eV": -2.61, "lower_mark_eV": -4.6, "upper_mark_eV": -0.8}}, "shares_within_0.3_eV_of_the_valence_band_top_percent": {"Se 4p": 87, "Hf 5d": 5, "Y 4d": 5, "the rest": 3}, "shares_within_0.3_eV_of_the_conduction_band_bottom_percent": {"Y 4d": 63, "Hf 5d": 17, "Se 4p": 10, "the rest": 10}, "shares_of_the_highest_filled_state_percent": {"Se 4p": 94, "Y 4d": 2, "Hf 5d": 1, "the rest": 3}, "shares_of_the_lowest_empty_state_percent": {"Y 4d": 72, "Hf 5d": 10, "Se 4p": 9, "the rest": 9}}, "ground_state": {"method": "r²SCAN", "program": "our DFT code", "energy_above_hull_meV_per_atom": 58, "magnetic_order": "none"}, "notes_on_the_results": {"notes": ["Part of Y 4d lies far down, among the s bands, which pull its lower mark down to −11.5 eV, and can pull its centre too, which comes out at −3.48 eV, so neither is given as a value.", "Part of Hf 5d lies far down, among the s bands, which pull its lower mark down to −10.5 eV, and can pull its centre too, which comes out at −3.38 eV, so neither is given as a value.", "The remaining notes are on the crystal's structure and ground state.", "The ground state's band edges weren't searched for again with spin–orbit coupling, so its gap with that may be too wide."]}, "run_times": {"this_property": ["Our DFT code, r²SCAN single point with density of states (32 atoms, 36 k-points, 280-point k-mesh for the density of states): 2.0 min on 16 vCPUs (Intel Xeon)."]}}